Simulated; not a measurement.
{"series": "On bare Cu₂O(111), MCl₄ converts the oxide: one Cu atom leaves with Cl ligands, and the rest of the reagent stays", "what_changes": "the central atom M", "about": "These values are gathered from the members' own records, and the series may have further members that aren't given here. A pair of members is compared in the methods that have both. The methods disagree on it if two put it in opposite orders, each by more than any stated margin, and it's otherwise too close to tell if one is within that margin. Signs are counted likewise. A percentage is null where the mean size is within the margin. Agreement between methods doesn't show that they're right.", "quantities": [{"quantity": "the energy of the conversion, in eV", "methods_and_checks": ["A model of a step in thermal atomic layer etching. Materials and reagents are varied systematically, so this pair needn't be a known or workable etch. Each value is the energy of its equation's right side less the left, so a large positive one is a very unfavourable step. What isn't in square brackets is a gas. Each gas is the one written molecule, though some would condense or form dimers, as those of Al and Ga do strongly. A conversion counts from the free reagent and the bare surface, so it includes the binding of all that stays. The merely adsorbed reagent may lie far lower, so a negative value doesn't show that the oxide is etched. Plane-wave PAW DFT, with no zero-point terms. Learned potentials proposed the structures, r²SCAN+rVV10 converged them, and any other method is a single point on those. RPBE has no dispersion term, so can put a state that dispersion binds, as it does a large adsorbed molecule, far too high. This sort of step hasn't been checked against measurements on surfaces. With two or more ligands on the atom, one search alone can miss a far lower form. "], "members": [{"member": "Hf", "note": "[surface] + HfCl₄ → [converted surface, 3 Cl] + CuCl. In the converted surface, 1 of the surface's own O has changed site. That state's energy includes this, on which the methods can differ much. By a learned potential, the surface with 1 Hf in place of its Cu atom, and 3 Cl adsorbed is metastable by about 0.5 eV. Its own record lists a doubt.", "r²SCAN+rVV10": -1.41, "HSE06-D3(BJ)": -2.11, "rev-vdW-DF2": -1.14, "RPBE": -0.24}, {"member": "Si", "note": "[surface] + SiCl₄ → [converted surface, 3 Cl] + CuCl. In the converted surface, 2 of the surface's own O have changed site. That state's energy includes this, on which the methods can differ much. Its own record lists a doubt.", "r²SCAN+rVV10": -2.78, "HSE06-D3(BJ)": -3.84, "rev-vdW-DF2": -2.71, "RPBE": -2.41}, {"member": "Ti", "note": "[surface] + TiCl₄ → [converted surface, 3 Cl] + CuCl. By a learned potential, the surface with 1 Ti in place of its Cu atom, and 3 Cl adsorbed is metastable by about 0.8 eV. Its own record lists a doubt.", "r²SCAN+rVV10": -1.16, "HSE06-D3(BJ)": -2.12, "rev-vdW-DF2": -1.14, "RPBE": -0.54}, {"member": "Zr", "note": "[surface] + ZrCl₄ → [converted surface, 3 Cl] + CuCl. In the converted surface, 1 of the surface's own O has changed site. That state's energy includes this, on which the methods can differ much. By a learned potential, the surface with 1 Zr in place of its Cu atom, and 3 Cl adsorbed is metastable by about 0.7 eV. Its own record lists a doubt.", "r²SCAN+rVV10": -1.41, "HSE06-D3(BJ)": -2.16, "rev-vdW-DF2": -1.18, "RPBE": -0.27}], "agreement": {"margin": 0.03, "all methods but RPBE": {"on_each_member's_sign": {"agree": 4, "disagree": 0}, "on_each_pair's_order": {"agree": 4, "disagree": 0, "too_close_to_tell": 2}}, "all methods": {"on_each_member's_sign": {"agree": 4, "disagree": 0}, "on_each_pair's_order": {"agree": 3, "disagree": 2, "too_close_to_tell": 1}}, "HSE06-D3(BJ) against r²SCAN+rVV10": {"on_each_member's_sign": {"agree": 4, "disagree": 0}, "on_each_pair's_order": {"agree": 4, "disagree": 0, "too_close_to_tell": 2}, "mean_difference": -0.868, "mean_absolute_difference_as_percent_of_the_mean_size": 51.3, "mean_absolute_difference_in_changes_between_members_as_percent_of_their_mean_size": 26.5}, "rev-vdW-DF2 against r²SCAN+rVV10": {"on_each_member's_sign": {"agree": 4, "disagree": 0}, "on_each_pair's_order": {"agree": 4, "disagree": 0, "too_close_to_tell": 2}, "mean_difference": 0.147, "mean_absolute_difference_as_percent_of_the_mean_size": 8.7, "mean_absolute_difference_in_changes_between_members_as_percent_of_their_mean_size": 18.7}, "RPBE against r²SCAN+rVV10": {"on_each_member's_sign": {"agree": 4, "disagree": 0}, "on_each_pair's_order": {"agree": 3, "disagree": 2, "too_close_to_tell": 1}, "mean_difference": 0.825, "mean_absolute_difference_as_percent_of_the_mean_size": 48.8, "mean_absolute_difference_in_changes_between_members_as_percent_of_their_mean_size": 60.1}}}]}